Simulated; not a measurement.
{"title": "H dissolved in WC, between its sites and at its vacancies", "series": ["H in conducting carbides, at vacancies", "H in conducting carbides, between the sites", "Light impurities in WC, at C vacancies", "Light impurities in WC, at W vacancies", "Light impurities in WC, between the sites"], "method": "Plane-wave PAW DFT in VASP 6.6.1, in a neutral periodic cell of the ideal crystal, of fixed size, with no spin–orbit coupling. The supercells have no spin, though PBEsol tested the guest's main structures for a moment. The learned potentials PET-OMat-S 1.0 and PET-MAD-S 1.6 proposed structures and shaped the optimiser's steps, and give none of the values. r²SCAN relaxed them with quicker settings: a coarse 2×2×2 k-mesh, a smearing of 0.2 eV, a cutoff of 400 eV, and softer PAW datasets, some with fewer semicore shells. Those also gave the guest's force constants, by central differences with the host held still. Its final energies are single points at 500 eV, with the recommended or harder datasets, on a 5×5×5 mesh in the coarse mesh's density (Harris's energy), extrapolated from a smearing of 0.1 eV to none. For those each structure was given any symmetry that it had within 0.1 Å, and stretched to those datasets' lattice, which was relaxed at 800 eV. r²SCAN+rVV10, PBEsol and RPBE gave single points at those structures on the coarse mesh, stretched to each one's own lattice (for r²SCAN+rVV10 only to first order, by the pressure), and take r²SCAN's correction for the mesh and its force constants. Each relaxed its own gases and elements.", "search": "Each potential relaxed the guest from starts all over the crystal and within 2.8 Å of each vacancy, and shook the lowest forms. Forms with a neighbour of another element in the vacancy, and the guest at that neighbour's site, were also sought. r²SCAN screened the unlike low ones by single points, and relaxed the likeliest. A lower form can be missed, and the guest meets no other defect or guest. Twenty random cases were searched again, harder and from another seed but with the same potentials. They gave no lower interstitial, and one trap that was 0.04 eV lower. ", "definitions": "A solution energy is that of putting one guest atom in the crystal, in the lowest form found, and is positive where that costs energy. It's static unless it has the zero-point energies, of the guest and the gas alone. At a vacancy the guest may take the empty site or lie beside it, and the removed atom joins its own pure element (diamond; body-centred cubic W), so those energies are lower in a crystal that is poor in that element, and the sites are not for one equilibrium. A binding energy is that gained when an interstitial guest meets a vacancy that is already there. A solubility is the guests per host atom in equilibrium with 1 bar of each named gas, for an ideal gas and guests that don't meet. Above about −2 it only says how far the guest's activity must fall for the solution to be dilute, and any compound that the guest forms with the host would cap it. Values at a temperature count the guest's own harmonic vibrations and its equivalent places, but not the host's vibrations, expansion, melting or changes of phase, which can be worth a decade or two. A relaxation volume is the defect's swelling of the crystal at a fixed shape: the rise in the cell's pressure times its volume, over the bulk modulus for an even scaling of the perfect crystal. A free crystal's can differ much where the crystal is anisotropic or its atoms shift under pressure, and a small one even in sign. The strain energy is roughly what the even swelling would release, and hasn't been taken off.", "known_errors": "We found no sound measurement for this sort of guest and host, so these values are unchecked. In tests, a still finer mesh moved solution and binding energies by up to 0.07 eV (6%) in eight cases, harder datasets at 600 eV by up to 0.04 eV (1%) in six, and a self-consistent density moved five solution energies by up to 0.03 eV (1%). Seventeen metals' vacancies were within 3% of a second program's. The fine mesh's own correction can be 0.6 eV (20 to 60%), so the other methods, which borrow it, aren't wholly independent. The cell's size wasn't tested. Relaxation volumes come from the coarse mesh, and were up to 12% off for five interstitials, and probably about 20% for copper's vacancy, though one doubtful test gave 50%.", "host": {"name": "WC", "structure": "WC type", "space_group": "P-6m2 (187)", "r²SCAN lattice constants, Å": [2.917, 2.917, 2.839], "r²SCAN bulk modulus, under a uniform stretch with no relaxation, GPa": 405, "supercell": "128 sites, about 11 Å or more from their images", "formation energy, eV per atom": {"r²SCAN": -0.21, "r²SCAN+rVV10": -0.21, "PBEsol": -0.23, "RPBE": -0.19}, "r²SCAN mean Bader charges, e": {"W": 1.43, "C": -1.43}}, "forms": {"as an interstitial": {"solution energy, eV": {"from H₂ gas": {"static": {"r²SCAN": 0.6, "r²SCAN+rVV10": 0.56, "PBEsol": 0.56, "RPBE": 0.82}, "with zero-point energies": {"r²SCAN": 0.75, "r²SCAN+rVV10": 0.71, "PBEsol": 0.72, "RPBE": 0.97}}}, "agreement": "r²SCAN, r²SCAN+rVV10, PBEsol and RPBE put the static solution energy from H₂ gas from 0.56 to 0.82 eV, a spread of 43% of r²SCAN's value.", "log₁₀ of the solubility in this form": {"under H₂": {"100 °C": {"r²SCAN": -13.1, "r²SCAN+rVV10": -12.6, "PBEsol": -12.7, "RPBE": -16.1}, "400 °C": {"r²SCAN": -8.9, "r²SCAN+rVV10": -8.7, "PBEsol": -8.7, "RPBE": -10.6}, "800 °C": {"r²SCAN": -7.0, "r²SCAN+rVV10": -6.8, "PBEsol": -6.9, "RPBE": -8.1}}}, "r²SCAN's lowest form": {"form": "The guest lies 1.68 Å from the nearest site, which is one of W.", "guest's nearest atoms' distances, Å": {"W": [1.74, 1.74, 1.74], "C": [2.22, 2.22, 2.22, 2.22, 2.22, 2.22]}, "guest's Bader charge, e": -0.38, "guest's Bader volume, Å³": 2.9, "quanta of the guest's vibrations, meV": [54, 255, 255], "relaxation volume, Å³": 2.2, "strain energy of the fixed cell, eV": 0.0, "atoms around the guest (x y z from it, Å)": "W -1.51 -0.87 0.00; W 1.51 -0.87 0.00; W 0.00 1.74 0.00; C -1.48 0.85 1.43; C -1.48 0.85 -1.43; C 1.48 0.85 1.43; C 1.48 0.85 -1.43; C 0.00 -1.71 1.43; C 0.00 -1.71 -1.43; W -1.46 -0.84 2.84; W -1.46 -0.84 -2.84; W 1.46 -0.84 2.84; W 1.46 -0.84 -2.84; W 0.00 1.68 2.84; W 0.00 1.68 -2.84; W -2.92 1.69 0.00; W 2.92 1.69 0.00; W 0.00 -3.38 0.00"}}, "at the C vacancy": {"lone vacancy's formation energy, eV": {"r²SCAN": 2.55, "r²SCAN+rVV10": 2.63, "PBEsol": 2.61, "RPBE": 2.36}, "solution energy, with the making of the vacancy, eV": {"from H₂ gas": {"static": {"r²SCAN": 2.9, "r²SCAN+rVV10": 2.92, "PBEsol": 2.78, "RPBE": 2.9}, "with zero-point energies": {"r²SCAN": 2.87, "r²SCAN+rVV10": 2.9, "PBEsol": 2.76, "RPBE": 2.87}}}, "binding energy, eV": {"static": {"r²SCAN": 0.25, "r²SCAN+rVV10": 0.27, "PBEsol": 0.39, "RPBE": 0.29}, "with zero-point energies": {"r²SCAN": 0.42, "r²SCAN+rVV10": 0.44, "PBEsol": 0.57, "RPBE": 0.46}}, "agreement": "r²SCAN, r²SCAN+rVV10, PBEsol and RPBE put the static binding energy from 0.25 to 0.39 eV, a spread of 56% of r²SCAN's value.", "log₁₀ of the vacancies per host atom that would trap half of the guests": {"100 °C": {"r²SCAN": -6.1, "r²SCAN+rVV10": -6.3, "PBEsol": -8.0, "RPBE": -6.6}, "400 °C": {"r²SCAN": -3.7, "r²SCAN+rVV10": -3.8, "PBEsol": -4.8, "RPBE": -4.0}, "800 °C": {"r²SCAN": -2.7, "r²SCAN+rVV10": -2.8, "PBEsol": -3.3, "RPBE": -2.9}}, "in r²SCAN": {"form": "The guest is on a site of C, 0.0 Å from its centre.", "guest's nearest atoms' distances, Å": {"W": [2.24, 2.24, 2.24, 2.24, 2.24, 2.24], "C": [2.83, 2.83, 2.89, 2.89, 2.89, 2.89, 2.89, 2.89]}, "guest's Bader charge, e": -0.46, "guest's Bader volume, Å³": 4.8, "quanta of the guest's vibrations, meV": [57, 81, 81], "relaxation volume, Å³": 0.1, "strain energy of the fixed cell, eV": 0.0, "atoms around the guest (x y z from it, Å)": "W 0.00 -1.70 -1.46; W 0.00 -1.70 1.46; W -1.47 0.85 -1.46; W -1.47 0.85 1.46; W 1.47 0.85 -1.46; W 1.47 0.85 1.46; C 0.00 0.00 2.83; C 0.00 0.00 -2.83; C 2.89 0.01 0.00; C -2.89 0.01 0.00; C -1.45 2.50 0.00; C 1.45 2.50 0.00; C 1.44 -2.51 0.00; C -1.44 -2.51 0.00"}}, "at the W vacancy": {"lone vacancy's formation energy, eV": {"r²SCAN": 6.42, "r²SCAN+rVV10": 6.64, "PBEsol": 6.71, "RPBE": 6.02}, "solution energy, with the making of the vacancy, eV": {"from H₂ gas": {"static": {"r²SCAN": 6.13, "r²SCAN+rVV10": 6.3, "PBEsol": 6.28, "RPBE": 5.92}, "with zero-point energies": {"r²SCAN": 6.25, "r²SCAN+rVV10": 6.42, "PBEsol": 6.41, "RPBE": 6.04}}}, "binding energy, eV": {"static": {"r²SCAN": 0.89, "r²SCAN+rVV10": 0.9, "PBEsol": 0.99, "RPBE": 0.92}, "with zero-point energies": {"r²SCAN": 0.92, "r²SCAN+rVV10": 0.93, "PBEsol": 1.02, "RPBE": 0.95}}, "agreement": "r²SCAN, r²SCAN+rVV10, PBEsol and RPBE put the static binding energy from 0.89 to 0.99 eV, a spread of 11% of r²SCAN's value.", "log₁₀ of the vacancies per host atom that would trap half of the guests": {"100 °C": {"r²SCAN": -13.4, "r²SCAN+rVV10": -13.6, "PBEsol": -14.8, "RPBE": -13.9}, "400 °C": {"r²SCAN": -7.9, "r²SCAN+rVV10": -8.0, "PBEsol": -8.7, "RPBE": -8.1}, "800 °C": {"r²SCAN": -5.3, "r²SCAN+rVV10": -5.4, "PBEsol": -5.8, "RPBE": -5.5}}, "in r²SCAN": {"form": "The guest lies 1.07 Å from the nearest site, which is one of C. Site with no atom of its own within 0.7 Å: W (1.2 Å from the guest).", "guest's nearest atoms' distances, Å": {"C": [1.15]}, "guest's Bader charge, e": 0.05, "guest's Bader volume, Å³": 3.3, "quanta of the guest's vibrations, meV": [80, 139, 293], "relaxation volume, Å³": -1.1, "strain energy of the fixed cell, eV": 0.0, "atoms around the guest (x y z from it, Å)": "C -0.91 -0.53 -0.47; W 0.65 0.37 -1.84; C 0.63 2.14 -0.51; C 2.17 -0.53 -0.51; W -2.31 0.34 0.99; W -0.86 -2.17 0.99; C -0.94 -0.54 2.43; W -2.29 0.36 -1.87; W -0.83 -2.17 -1.87; C -2.29 2.03 -0.43; C 0.62 -3.00 -0.43; W -0.80 2.88 0.97; W 2.09 -2.13 0.97; C 0.62 2.15 2.43; C 2.17 -0.53 2.43; C -0.82 -0.47 -3.29"}}}, "run_times": ["a perfect crystal, relaxed in r²SCAN in VASP, 4 runs (1 to 2 atoms): 68 to 289 s each on 32 vCPUs (AMD EPYC, Intel Xeon).", "a perfect crystal, relaxed in PBEsol in VASP, 3 runs (1 to 2 atoms): 49 to 114 s each on 32 vCPUs (AMD EPYC).", "a perfect crystal, relaxed in RPBE in VASP, 3 runs (1 to 2 atoms): 35 to 168 s each on 32 vCPUs (AMD EPYC, Intel Xeon).", "a perfect crystal, relaxed in r²SCAN+rVV10 in VASP, 3 runs (1 to 2 atoms): 68 to 114 s each on 32 vCPUs (AMD EPYC).", "a reference gas, relaxed in r²SCAN in VASP, with its vibrations (2 atoms): 197 s on 16 vCPUs (AMD EPYC).", "a reference gas, relaxed in PBEsol in VASP, with its vibrations (2 atoms): 195 s on 16 vCPUs (AMD EPYC).", "a reference gas, relaxed in RPBE in VASP, with its vibrations (2 atoms): 90 s on 16 vCPUs (AMD EPYC).", "a reference gas, relaxed in r²SCAN+rVV10 in VASP, with its vibrations (2 atoms): 550 s on 16 vCPUs (AMD EPYC).", "single points in r²SCAN and r²SCAN+rVV10 in VASP, with Bader charges by critic2, and r²SCAN's levels on the fine mesh, 8 runs (127 to 129 atoms): 2,883 to 6,174 s each on 32 vCPUs (AMD EPYC, Intel Xeon).", "a PBEsol single point in VASP, on the coarse mesh, 8 runs (127 to 129 atoms): 523 to 1,108 s each on 16 vCPUs (AMD EPYC, Intel Xeon).", "a RPBE single point in VASP, on the coarse mesh, 8 runs (127 to 129 atoms): 922 to 1,200 s each on 16 vCPUs (AMD EPYC, Intel Xeon).", "a search for forms and paths with the learned potential PET-OMat-S 1.0, which only proposes structures (129 atoms): 569 s on 8 vCPUs (AMD EPYC).", "a search for forms and paths with the learned potential PET-MAD-S 1.6, which only proposes structures (129 atoms): 1,264 s on 8 vCPUs (AMD EPYC).", "the choice of the next runs, with any further paths from the learned potential PET-OMat-S 1.0, 4 runs: 2 to 3 s each on 4 vCPUs (AMD EPYC, Intel Xeon).", "a r²SCAN single point in VASP, to screen a proposed structure, 18 runs (127 to 129 atoms): 538 to 1,006 s each on 16 vCPUs (AMD EPYC, Intel Xeon).", "a r²SCAN relaxation in VASP, with the guest's force constants, 8 runs (128 to 129 atoms): 1,933 to 5,637 s each on 32 vCPUs (AMD EPYC, Intel Xeon).", "a r²SCAN search for a saddle in VASP, with the guest's force constants and a descent to its ends, 3 runs (129 atoms): 2,179 to 4,797 s each on 32 vCPUs (AMD EPYC).", "PBEsol single points in VASP, with and without spin, 4 runs (128 to 129 atoms): 1,854 to 2,859 s each on 16 vCPUs (AMD EPYC, Intel Xeon).", "a search for single sites' forms with the learned potential PET-MAD-S 1.6, which only proposes structures, 2 runs (127 atoms): 602 to 672 s each on 4 vCPUs (AMD EPYC).", "a search for single sites' forms with the learned potential PET-OMat-S 1.0, which only proposes structures, 2 runs (127 atoms): 500 to 505 s each on 4 vCPUs (AMD EPYC).", "a r²SCAN relaxation in VASP, 2 runs (127 atoms): 729 to 966 s each on 32 vCPUs (AMD EPYC).", "a search for the guest's forms at a vacancy with the learned potential PET-OMat-S 1.0, which only proposes structures, 4 runs (128 atoms): 216 to 246 s each on 8 vCPUs (AMD EPYC).", "a search for the guest's forms at a vacancy with the learned potential PET-MAD-S 1.6, which only proposes structures, 2 runs (128 atoms): 181 to 330 s each on 8 vCPUs (AMD EPYC)."]}